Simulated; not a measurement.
{"series": "On bare α-Al₂O₃(0001), MCl₄ converts the oxide: one Al atom leaves with Cl ligands, and the rest of the reagent stays", "what_changes": "the central atom M", "about": "These values are gathered from the members' own records, and the series may have further members that aren't given here. A pair of members is compared in the methods that have both. The methods disagree on it if two put it in opposite orders, each by more than any stated margin, and it's otherwise too close to tell if one is within that margin. Signs are counted likewise. A percentage is null where the mean size is within the margin. Agreement between methods doesn't show that they're right.", "quantities": [{"quantity": "the energy of the conversion, in eV", "methods_and_checks": ["A model of a step in thermal atomic layer etching. Materials and reagents are varied systematically, so this pair needn't be a known or workable etch. Each value is the energy of its equation's right side less the left, so a large positive one is a very unfavourable step. What isn't in square brackets is a gas. Each gas is the one written molecule, though some would condense or form dimers, as those of Al and Ga do strongly. A conversion counts from the free reagent and the bare surface, so it includes the binding of all that stays. The merely adsorbed reagent may lie far lower, so a negative value doesn't show that the oxide is etched. Plane-wave PAW DFT, with no zero-point terms. Learned potentials proposed the structures, r²SCAN+rVV10 converged them, and any other method is a single point on those. RPBE has no dispersion term, so can put a state that dispersion binds, as it does a large adsorbed molecule, far too high. This sort of step hasn't been checked against measurements on surfaces. With two or more ligands on the atom, one search alone can miss a far lower form. "], "members": [{"member": "Ge", "note": "[surface] + GeCl₄ → [converted surface, 1 Cl] + AlCl₃.", "r²SCAN+rVV10": -0.37, "HSE06-D3(BJ)": -0.36, "rev-vdW-DF2": -0.24, "RPBE": -0.22, "ωB97M-V": -0.4}, {"member": "Hf", "note": "[surface] + HfCl₄ → [converted surface, 1 Cl] + AlCl₃.", "r²SCAN+rVV10": -0.45, "HSE06-D3(BJ)": -0.55, "rev-vdW-DF2": -0.43, "RPBE": -0.37, "ωB97M-V": -0.49}, {"member": "Si", "note": "[surface] + SiCl₄ → [converted surface, 1 Cl] + AlCl₃.", "r²SCAN+rVV10": -1.77, "HSE06-D3(BJ)": -1.77, "rev-vdW-DF2": -1.7, "RPBE": -1.67, "ωB97M-V": -1.83}, {"member": "Sn", "note": "[surface] + SnCl₄ → [converted surface, 1 Cl] + AlCl₃.", "r²SCAN+rVV10": 0.58, "HSE06-D3(BJ)": 0.55, "rev-vdW-DF2": 0.68, "RPBE": 0.79, "ωB97M-V": 0.58}, {"member": "Ti", "note": "[surface] + TiCl₄ → [converted surface, 1 Cl] + AlCl₃.", "r²SCAN+rVV10": -0.71, "HSE06-D3(BJ)": -0.9, "rev-vdW-DF2": -0.68, "RPBE": -0.77, "ωB97M-V": -0.87}, {"member": "Zr", "note": "[surface] + ZrCl₄ → [converted surface, 1 Cl] + AlCl₃.", "r²SCAN+rVV10": -0.35, "HSE06-D3(BJ)": -0.54, "rev-vdW-DF2": -0.36, "RPBE": -0.32, "ωB97M-V": -0.47}], "agreement": {"margin": 0.03, "all methods but RPBE": {"on_each_member's_sign": {"agree": 6, "disagree": 0}, "on_each_pair's_order": {"agree": 13, "disagree": 0, "too_close_to_tell": 2}}, "all methods": {"on_each_member's_sign": {"agree": 6, "disagree": 0}, "on_each_pair's_order": {"agree": 13, "disagree": 0, "too_close_to_tell": 2}}, "HSE06-D3(BJ) against r²SCAN+rVV10": {"on_each_member's_sign": {"agree": 6, "disagree": 0}, "on_each_pair's_order": {"agree": 13, "disagree": 0, "too_close_to_tell": 2}, "mean_difference": -0.0833, "mean_absolute_difference_as_percent_of_the_mean_size": 12.3, "mean_absolute_difference_in_changes_between_members_as_percent_of_their_mean_size": 12.7}, "rev-vdW-DF2 against r²SCAN+rVV10": {"on_each_member's_sign": {"agree": 6, "disagree": 0}, "on_each_pair's_order": {"agree": 14, "disagree": 0, "too_close_to_tell": 1}, "mean_difference": 0.0567, "mean_absolute_difference_as_percent_of_the_mean_size": 8.5, "mean_absolute_difference_in_changes_between_members_as_percent_of_their_mean_size": 7.6}, "ωB97M-V against r²SCAN+rVV10": {"on_each_member's_sign": {"agree": 6, "disagree": 0}, "on_each_pair's_order": {"agree": 13, "disagree": 0, "too_close_to_tell": 2}, "mean_difference": -0.0683, "mean_absolute_difference_as_percent_of_the_mean_size": 9.7, "mean_absolute_difference_in_changes_between_members_as_percent_of_their_mean_size": 8.4}, "RPBE against r²SCAN+rVV10": {"on_each_member's_sign": {"agree": 6, "disagree": 0}, "on_each_pair's_order": {"agree": 14, "disagree": 0, "too_close_to_tell": 1}, "mean_difference": 0.085, "mean_absolute_difference_as_percent_of_the_mean_size": 14.9, "mean_absolute_difference_in_changes_between_members_as_percent_of_their_mean_size": 13.4}}}]}